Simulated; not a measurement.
{"material": "R-3 BaSnF₆(01-12) on P2/c ScNbO₄(110)", "family": "junctions of semiconductors and insulators", "design": {"substrate": "ScNbO4", "film": "BaSnF6", "fit": 1}, "method": "One abrupt interface between two stoichiometric slabs in vacuum, at 0 K, with the film strained to the substrate. Indices are on the axes of each space group's standard setting. Each crystal was relaxed beforehand in r²SCAN+rVV10 in VASP. The learned potential PET-MAD ranked its faces and endings, and with D3 chose the arrangement, and but for magnetic metals and some other magnets set the film's thinning and inner displacements and each slab's far face, which DFT holds as they are. r²SCAN+rVV10 in our DFT code (PAW, 480 eV, dipole correction) relaxed up to 6 Å on each side of the interface, and the same atoms of each slab alone, for up to three pairs of endings. The values are those of the pair with the highest work of separation less the cost of its two cuts, which is the potential's less what the bare slabs gain in DFT. Band edges are those of the unstrained bulk crystals in HSE06, plus any spin–orbit shift from r²SCAN in VASP, lined up by the atoms' potentials in each slab's middle, and followed to the interface along any field there.", "check_against_measurements": {"summary": "The valence offsets were compared with published measurements on 103 pairs, whatever face was measured, and the conduction offsets on 40, many of them derived from measured gaps. They were 0.91 and 0.93 eV off (root mean square). Half of the valence offsets were within 0.38 eV, but 19 missed by over 1 eV, and the worst by 3.9 eV. Sorted afterwards, those with a face that is said to be made neutral by a partly filled plane, or with a warning of a field, did no better than predicting no change, and those with a gap of over 6 eV were about 1.2 eV off. The work and the dipole are unchecked. About a fifth of the library was added after this comparison: most of its magnets, ordered alloys and semimetals, every crystal of over 24 atoms, and those with Pr, Nd or a noble gas.", "properties": {"valence offset": {"bar": "missed, with a mean error in a change of 0.92 eV, against a bar of 0.35 and 1.76 for predicting no change", "least_change_taken_as_resolved": "0.95 eV"}, "conduction offset": {"bar": "missed, with a mean error in a change of 0.70 eV, against a bar of 0.35 and 1.42 for predicting no change", "least_change_taken_as_resolved": "0.95 eV"}}}, "warnings": ["Nothing tests how far the two crystals would react in time, or whether this interface could be grown. Other faces, endings or oxygen contents can give very different values."], "caution": "Some of these results are doubtful; see the notes after them.", "substrate": {"formula": "ScNbO4", "space_group": "P2/c", "lattice_lengths_A": [4.818, 5.673, 5.089], "face": "(110)", "cells_in_the_ending": 1, "outer_planes_before_relaxing": "ScNbO₂, O₂ at 0.8 Å, O₂ at 2.0 Å, ScNbO₂ at 2.7 Å", "on_the_relaxed_bare_face": "each element's outermost atom lies at a depth of 0.0 Å for O, 0.6 Å for Sc and 0.7 Å for Nb", "hse06_gap_eV": 5.14, "r2scan_rvv10_gap_without_spin_orbit_coupling_eV": 4.0, "spin_orbit_coupling_included": true, "bare_ionisation_energy_eV": 8.0, "bare_electron_affinity_eV": 2.87}, "film": {"formula": "BaSnF6", "space_group": "R-3", "lattice_lengths_A": [7.32, 7.32, 7.318], "face": "(01-12)", "cells_in_the_ending": 1, "outer_planes_before_relaxing": "F, F at 0.9 Å, F at 1.3 Å, BaSn at 1.8 Å", "on_the_relaxed_bare_face": "each element's outermost atom lies at a depth of 0.0 Å for F, 1.7 Å for Sn and 2.0 Å for Ba", "note": "The lattice lengths are the unstrained crystal's, and the bare levels the strained film's.", "hse06_gap_eV": 7.75, "r2scan_rvv10_gap_without_spin_orbit_coupling_eV": 6.27, "spin_orbit_coupling_included": true, "bare_ionisation_energy_eV": 11.05, "bare_electron_affinity_eV": 3.3}, "fit": "1 cell of BaSnF₆(01-12) on 1 of ScNbO₄(110), with [01-1-1] along [001], in 37.9 Å² and 108 atoms; the film is strained by +4.4% and +1.5% in the plane and −1.9% along its normal", "values": {"valence_offset_eV": -3.3, "conduction_offset_eV": -0.69, "work_of_separation_J_per_m2": 1.34, "shortest_distance_across_A": 2.0, "interface_dipole_eV": -0.25, "alignment": "staggered (type II), with the lower conduction edge in BaSnF₆ and the higher valence edge in ScNbO₄"}, "standard_errors": {}, "definitions": {"valence_offset_eV": "The film's valence edge less the substrate's.", "conduction_offset_eV": "The film's conduction edge less the substrate's.", "work_of_separation_J_per_m2": "The energy to part the interface into two relaxed slabs, with the film still strained.", "shortest_distance_across_A": "The shortest distance between an atom of the substrate and one of the film.", "interface_dipole_eV": "How far joining raises the film's levels against the substrate's, from where a common vacuum level puts them."}, "search": ["the learned potential PET-MAD, with D3's dispersion, relaxed 32 placings, and has a work of separation of 1.35 J/m² for this one", "ScNbO₄ ends, before relaxing and in one cell of its face, in ScNbO₂, O₂ at 0.8 Å, O₂ at 2.0 Å, ScNbO₂ at 2.7 Å", "BaSnF₆ ends, before relaxing and in one cell of its face, in F, F at 0.9 Å, F at 1.3 Å, BaSn at 1.8 Å"], "other_endings": [], "bonding": "shortest distance across 2.00 Å (Sn–O, the film's atom first); contacts within 1.17 times their covalent radii and 0.7 Å of both atoms' shortest: Sn–O 2.6 per nm² at 2.00 Å, F–Sc 5.3 per nm² at 2.08–2.37 Å, F–Nb 5.3 per nm² at 2.21–2.27 Å, Ba–O 2.6 per nm² at 2.60 Å", "structure": {"cell_A": [[5.089, 0.0, 0.0], [-0.096, 7.442, 0.0], [0.0, 0.0, 51.2]], "symbols": "O O Sc Nb O O O O Nb Sc O O O O Sc Nb O O O O Nb Sc O O O O Sc Nb O O O O Nb Sc O O O O Sc Nb O O O O Nb Sc O O O O Sc Nb O O O O Nb Sc O O F F F Ba Sn F F F F F F Ba Sn F F F F F F Ba Sn F F F F F F Ba Sn F F F F F F Ba Sn F F F F F F Ba Sn F F F", "substrate_atoms": 60, "positions_from_the_learned_potential_A": [[4.31, 4.29, 6.81], [3.83, 0.84, 6.76], [4.08, 6.29, 7.39], [3.82, 2.58, 7.49], [2.1, 2.98, 7.88], [0.76, 6.88, 7.99], [4.71, 2.3, 9.13], [3.1, 5.98, 9.12], [1.43, 6.91, 9.71], [1.4, 3.16, 9.76], [2.26, 1.18, 9.96], [0.5, 4.99, 9.99], [4.89, 7.29, 10.78], [3.15, 3.67, 10.83], [3.98, 1.62, 11.05], [3.97, 5.34, 11.06], [2.36, 6.35, 11.56], [0.61, 2.64, 11.68], [4.73, 5.28, 12.77], [3.02, 1.58, 12.86], [1.42, 2.6, 13.38], [1.37, 6.32, 13.38], [2.19, 4.3, 13.6], [0.48, 0.67, 13.64], [4.9, 2.95, 14.47], [3.09, 6.76, 14.51], [3.91, 4.74, 14.73], [3.96, 1.01, 14.73], [2.36, 2.04, 15.24], [0.55, 5.78, 15.34], [4.73, 0.96, 16.44], [2.93, 4.7, 16.54], [1.32, 5.72, 17.05], [1.37, 2.0, 17.05], [2.09, 7.42, 17.27], [0.38, 3.79, 17.31], [4.8, 6.06, 18.14], [3.09, 2.43, 18.18], [3.91, 0.42, 18.4], [3.86, 4.13, 18.4], [2.26, 5.16, 18.91], [0.55, 1.45, 19.01], [4.67, 4.09, 20.09], [2.92, 0.38, 20.19], [1.32, 1.38, 20.72], [1.3, 5.13, 20.75], [2.11, 3.08, 20.93], [0.29, 6.89, 20.97], [4.8, 1.74, 21.8], [3.02, 5.54, 21.83], [3.86, 3.55, 22.01], [3.77, 7.26, 22.09], [2.22, 0.78, 22.63], [0.53, 4.49, 22.7], [4.55, 7.19, 23.73], [2.97, 3.5, 23.8], [1.39, 4.19, 24.33], [1.24, 0.61, 24.43], [2.01, 6.11, 24.76], [0.69, 2.54, 24.91], [3.04, 2.44, 44.44], [4.96, 0.61, 43.32], [0.11, 3.69, 43.14], [1.36, 5.95, 42.46], [3.93, 2.22, 42.76], [2.47, 1.0, 42.07], [2.77, 3.63, 41.87], [3.8, 6.22, 41.3], [4.67, 1.97, 40.92], [0.47, 4.5, 40.27], [0.9, 7.1, 39.99], [2.0, 2.24, 39.56], [4.47, 5.94, 39.46], [2.91, 4.82, 38.99], [3.43, 7.4, 38.62], [4.43, 2.61, 38.16], [0.08, 5.55, 37.68], [1.08, 0.75, 37.23], [1.63, 3.31, 36.88], [2.55, 5.94, 36.37], [0.05, 2.22, 36.37], [3.57, 1.12, 35.85], [4.12, 3.68, 35.51], [-0.07, 6.33, 35.06], [0.77, 1.83, 34.57], [1.67, 4.47, 34.12], [2.22, 7.03, 33.77], [3.24, 2.22, 33.26], [0.64, 5.94, 33.26], [4.15, 4.84, 32.74], [4.71, 7.4, 32.4], [0.61, 2.61, 31.95], [1.36, 5.55, 31.46], [2.31, 0.74, 30.88], [2.86, 3.35, 30.6], [3.71, 5.99, 30.19], [1.27, 2.26, 30.13], [4.87, 1.08, 29.55], [0.25, 3.81, 29.49], [2.44, 6.85, 27.91], [1.92, 2.14, 28.27], [4.34, 5.3, 27.74], [5.08, 0.06, 26.33], [4.29, 2.66, 27.11], [3.35, 6.26, 26.24], [2.27, 4.31, 26.41], [2.79, 0.87, 25.78], [4.66, 4.94, 25.35]], "relaxed_positions_A": [[4.31, 4.29, 6.81], [3.83, 0.84, 6.76], [4.08, 6.29, 7.39], [3.82, 2.58, 7.49], [2.1, 2.98, 7.88], [0.76, 6.88, 7.99], [4.71, 2.3, 9.13], [3.1, 5.98, 9.12], [1.43, 6.91, 9.71], [1.4, 3.16, 9.76], [2.26, 1.18, 9.96], [0.5, 4.99, 9.99], [4.89, 7.29, 10.78], [3.15, 3.67, 10.83], [3.98, 1.62, 11.05], [3.97, 5.34, 11.06], [2.36, 6.35, 11.56], [0.61, 2.64, 11.68], [4.73, 5.28, 12.77], [3.02, 1.58, 12.86], [1.42, 2.6, 13.38], [1.37, 6.32, 13.38], [2.19, 4.3, 13.6], [0.48, 0.67, 13.64], [4.9, 2.95, 14.47], [3.09, 6.76, 14.51], [3.91, 4.74, 14.73], [3.96, 1.01, 14.73], [2.36, 2.04, 15.24], [0.55, 5.78, 15.34], [4.73, 0.96, 16.44], [2.93, 4.7, 16.54], [1.32, 5.72, 17.05], [1.37, 2.0, 17.05], [2.09, 7.42, 17.27], [0.38, 3.79, 17.31], [4.8, 6.06, 18.14], [3.09, 2.43, 18.18], [3.91, 0.42, 18.4], [3.86, 4.13, 18.4], [2.26, 5.16, 18.91], [0.55, 1.45, 19.01], [4.67, 4.09, 20.1], [2.92, 0.38, 20.21], [1.32, 1.38, 20.72], [1.3, 5.12, 20.73], [2.11, 3.07, 20.94], [0.29, 6.89, 20.98], [4.8, 1.73, 21.82], [3.02, 5.54, 21.84], [3.86, 3.54, 22.0], [3.77, 7.25, 22.1], [2.22, 0.79, 22.63], [0.52, 4.48, 22.7], [4.53, 7.19, 23.76], [2.97, 3.5, 23.81], [1.39, 4.2, 24.32], [1.23, 0.62, 24.41], [2.0, 6.12, 24.75], [0.69, 2.55, 24.92], [3.0, 2.44, 44.43], [4.92, 0.61, 43.3], [0.07, 3.7, 43.12], [1.32, 5.96, 42.44], [3.89, 2.22, 42.74], [2.43, 1.0, 42.05], [2.73, 3.64, 41.85], [3.76, 6.22, 41.29], [4.63, 1.97, 40.91], [0.43, 4.5, 40.26], [0.86, 7.1, 39.97], [1.96, 2.24, 39.54], [4.43, 5.94, 39.44], [2.87, 4.82, 38.97], [3.39, 7.4, 38.6], [4.39, 2.61, 38.15], [0.04, 5.55, 37.66], [1.04, 0.75, 37.21], [1.59, 3.31, 36.86], [2.51, 5.94, 36.35], [0.01, 2.22, 36.35], [3.53, 1.12, 35.84], [4.08, 3.68, 35.49], [-0.11, 6.33, 35.04], [0.73, 1.83, 34.55], [1.63, 4.48, 34.1], [2.18, 7.04, 33.75], [3.2, 2.22, 33.24], [0.6, 5.94, 33.24], [4.11, 4.84, 32.73], [4.67, 7.4, 32.38], [0.57, 2.61, 31.93], [1.32, 5.55, 31.44], [2.29, 0.76, 30.9], [2.82, 3.35, 30.63], [3.67, 5.99, 30.12], [1.25, 2.25, 30.12], [4.86, 1.05, 29.55], [0.2, 3.79, 29.48], [2.44, 6.84, 27.89], [1.92, 2.15, 28.28], [4.32, 5.31, 27.73], [5.07, 0.06, 26.35], [4.28, 2.67, 27.04], [3.36, 6.28, 26.21], [2.26, 4.33, 26.42], [2.78, 0.87, 25.77], [4.66, 4.94, 25.34]], "largest_force_eV_per_A": 0.039}, "notes_on_the_results": {"warnings": ["In the slab of BaSnF₆, the elements' potentials have shifted from the bulk's by amounts that differ by 0.38 eV, and their mean places its edges.", "The joined cell has rearranged, moving an atom of F in BaSnF₆ by 2.2 Å, and another search could end elsewhere."]}, "run_times": ["structure search with the learned potential PET-MAD and D3 (108 atoms): 271 s on 16 vCPUs (AMD EPYC).", "r²SCAN+rVV10 potentials and edges of a bulk crystal in our DFT code, 2 runs (8 to 12 atoms): 5 to 6 s each on 16 vCPUs (AMD EPYC).", "HSE06 band edges of a bulk crystal in our DFT code, 2 runs (8 to 12 atoms): 7 to 8 s each on 16 vCPUs (AMD EPYC).", "r²SCAN+rVV10 relaxation of a slab in our DFT code, 3 runs (48 to 108 atoms): 69 to 291 s each on 16 vCPUs (Intel Xeon).", "r²SCAN+rVV10 single point of a slab in our DFT code, 3 runs (48 to 108 atoms): 33 to 205 s each on 16 vCPUs (Intel Xeon)."]}